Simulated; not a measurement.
{"material": "Ruddlesden–Popper Ba₃Sn₂O₇, stress-free", "wanted": "its energy against competing phases", "series": ["Ruddlesden–Popper A₃Sn₂O₇, stress-free: A changes", "Ruddlesden–Popper Ba₃M₂O₇, stress-free: M changes", "Ruddlesden–Popper Baₙ₊₁SnₙO₃ₙ₊₁, stress-free: n changes"], "method": "Plane-wave PAW DFT in VASP 6.6.1 (a patched build, r10), at 0 K and without spin, in a neutral periodic cell, Ba₆Sn₄O₁₄. It has a cutoff of 600 eV, mostly the GW potentials, a correction for Pulay stress, and 16 k-points, moved a quarter of a step off Γ. The learned potential PET-MAD searched for distortions from 34 shaken starts, and PBEsol relaxed its lowest minimum. Each functional relaxed the atoms and the lattice itself, and went on downhill wherever a vibration at Γ was unstable, alone or with a strain, whose stiffness was taken from the learned potential. So only distortions with this cell's period were tried. Each other phase has its own search and relaxations, in a cell and on a k-mesh of its own. HSE06's energies are for the r²SCAN+rVV10 structures, as PBEsol's on a fine k-mesh plus the hybrid's change from it on a coarse one.", "definitions": "A formula unit is that of the undoped host, Ba₃Sn₂O₇, with its share of any added or missing atoms. Energies have no zero-point or thermal part, and no surfaces. A cell's framework is the bonds of the cations on Sn's sites, up to 1.3 times each one's mean length. The cell counts as its phase while it keeps most of the ideal framework's bonds, gains few others, and keeps roughly its shape, so it may be tilted, distorted, or rebuilt around a dopant. Coordinations are Hoppe's effective ones. Other compounds of these elements, which weren't tried, may lie lower.", "known_errors": ["These energies have no check against measurements for such oxides.", "In four cases, finer k-meshes moved these energies by up to 1.5 meV per formula unit (6% of that difference), and HSE06's by up to 4 meV (1% of that one).", "The learned potential slightly favours polar forms. Of the first 135 cells that were searched again from another seed, two ended lower, by 1 and 4 meV per formula unit. "], "a_formula_unit_could_split_into": {"perovskite BaSnO₃": 2.0, "rock-salt BaO": 1.0}, "its energy over the compounds into which it could split, in meV per formula unit": {"r²SCAN+rVV10": -454.3, "PBEsol": -509.5, "LDA": -491.0, "HSE06": -476.0, "methods_agree_on_the_sign": "yes"}, "each_phase_in_r²SCAN+rVV10": {"Ruddlesden–Popper": {"space_group": "I4/mmm", "a_b_c_A": [4.135, 4.135, 21.506], "volume_per_formula_unit_A3": 183.89, "mean_bond_A_and_coordination": {"Ba": [2.863, 9.8], "Sn": [2.067, 6.0]}, "framework's_bonds": {"ideal": 24, "lost": 0, "new": 0}, "largest_shift_from_an_ideal_site_A": 0.04, "HSE06_gap_eV": 3.64}, "perovskite BaSnO₃": {"space_group": "Pm-3m", "a_b_c_A": [4.121, 4.121, 4.121], "volume_per_formula_unit_A3": 69.98, "mean_bond_A_and_coordination": {"Ba": [2.914, 12.0], "Sn": [2.06, 6.0]}, "framework's_bonds": {"ideal": 24, "lost": 0, "new": 0}, "largest_shift_from_an_ideal_site_A": 0.0, "HSE06_gap_eV": 2.63}, "rock-salt BaO": {"space_group": "Fm-3m", "a_b_c_A": [5.521, 5.521, 5.521], "volume_per_formula_unit_A3": 42.08, "mean_bond_A_and_coordination": {"Ba": [2.761, 6.0]}, "framework's_bonds": {"ideal": 48, "lost": 0, "new": 0}, "largest_shift_from_an_ideal_site_A": 0.0, "HSE06_gap_eV": 3.31}}, "run_times": ["a search with the learned potential PET-MAD, 3 runs (16 to 24 atoms): 40 to 73 s each on 16 vCPUs (AMD EPYC, Intel Xeon).", "PBEsol relaxation in VASP, 7 runs (16 to 24 atoms): 140 to 445 s each on 16 vCPUs (AMD EPYC, Intel Xeon).", "PBEsol forces on displaced atoms in VASP, 5 runs (16 to 24 atoms): 486 to 1,051 s each on 16 vCPUs (AMD EPYC).", "r²SCAN+rVV10 relaxation in VASP, 3 runs (16 to 24 atoms): 1,105 to 1,662 s each on 16 vCPUs (AMD EPYC).", "PBEsol permittivity and Born charges by perturbation theory in VASP, 4 runs (16 to 24 atoms): 1,070 to 1,946 s each on 16 vCPUs (AMD EPYC).", "r²SCAN+rVV10 forces on displaced atoms in VASP, 8 runs (16 to 24 atoms): 663 to 1,591 s each on 16 vCPUs (AMD EPYC, Intel Xeon).", "r²SCAN+rVV10 relaxation under constant forces in VASP (24 atoms): 1,111 s on 16 vCPUs (Intel Xeon).", "r²SCAN+rVV10 levels on a fine mesh in VASP (24 atoms): 293 s on 16 vCPUs (AMD EPYC).", "PBEsol relaxation under constant forces in VASP (24 atoms): 271 s on 16 vCPUs (AMD EPYC).", "PBEsol levels on a fine mesh in VASP, 4 runs (16 to 24 atoms): 127 to 227 s each on 16 vCPUs (AMD EPYC, Intel Xeon).", "LDA relaxation in VASP, 3 runs (16 to 24 atoms): 287 to 436 s each on 16 vCPUs (AMD EPYC).", "LDA forces on displaced atoms in VASP, 4 runs (16 to 24 atoms): 257 to 741 s each on 16 vCPUs (AMD EPYC).", "LDA permittivity and Born charges by perturbation theory in VASP (24 atoms): 1,458 s on 16 vCPUs (AMD EPYC).", "LDA relaxation under constant forces in VASP (24 atoms): 281 s on 16 vCPUs (AMD EPYC).", "LDA levels on a fine mesh in VASP (24 atoms): 180 s on 16 vCPUs (AMD EPYC).", "HSE06 single point in VASP, 3 runs (16 to 24 atoms): 446 to 895 s each on 32 vCPUs (AMD EPYC).", "dielectric-dependent hybrid single point in VASP (24 atoms): 911 s on 32 vCPUs (AMD EPYC)."]}